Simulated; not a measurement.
{"property": "migration barrier, by several methods", "host": "Si", "host_structure": "diamond-cubic", "defect": "interstitial Zn", "charge": 2, "unpaired_electrons": 0, "definition": "The highest point of the lowest path that was found on which the guest can travel without end in at least one direction, counted from the defect's lowest form (a form is a relaxed local minimum), at a fixed charge and spin. As for diffusion in equilibrium, the path needn't pass through that form, though a guest that starts there has to get out of it first. The guest may take a host atom's site while that atom stays beside it (within 3.3 Å for the lowest form, unless the path has a lower one, and about 4.7 Å on the way, or 0.3 Å more in the larger cell). It leaves out the energy to form the defect, and any trapping at others. That path is r²SCAN's, for travel in all three dimensions. A rough first look in r²SCAN tried the charges +2 and 0. This one was taken as the lowest of those over part of the gap. It needn't be the stable one at a given Fermi level.", "in_every_method": "The structures are r²SCAN's, in fixed supercells on the host's r²SCAN lattice, and the other methods' values are at those. A method shares the doubts of those that it builds on. There is no zero-point, thermal or spin–orbit term, and the two functionals have no added dispersion term. The values are for supercells with no spin polarisation, and a state with opposite moments on two parts of the defect can be lower. A charged cell has a uniform background, and no correction, which would nearly cancel in a barrier.", "check_against_measurements": "The measured barriers were of guests and vacancies, mostly in silicon, all under 2.1 eV, and none of a halogen. RPA+ and CCSD(T) came no nearer than r²SCAN. The search can miss a lower form or path, which no later method would mend, and a measured barrier can include trapping or be along a harder direction.", "methods": [{"method": "r²SCAN", "program": "dft", "how": "Plane-wave PAW DFT, on the host's r²SCAN lattice, with the supercell fixed and all atoms free. Forms were relaxed from many starts and joined by climbing-image elastic bands, in r²SCAN at 420 eV, in 64 sites with 2×2×2 k-points. The search then went on from its low forms and hops in 216 sites with one mean-value k-point. In all it took 31 relaxations and 9 bands in r²SCAN. r²SCAN's barrier is from single points on the deciding structures, at 520 eV with 2×2×2 k-points. Those runs were made earlier, and aren't among the times below.", "known_error": "It missed 20 measured barriers in covalent semiconductors by 0.11 eV on average (at worst 0.75 too low).", "barrier_eV": 0.36}, {"method": "HSE06", "program": "dft", "how": "r²SCAN's value, plus the change from r²SCAN to HSE06 in self-consistent single points, in 64 sites at 520 eV with 2×2×2 k-points.", "known_error": "It missed 20 measured barriers in covalent semiconductors by 0.14 eV on average (at worst 0.76 too low).", "barrier_eV": 0.42}, {"method": "RPA+ on r²SCAN's orbitals", "program": "dft", "how": "r²SCAN's value, plus the change from r²SCAN to exact exchange with random-phase correlation and a local short-range correction, evaluated once on r²SCAN's orbitals. That is for the whole cell of 64 sites at 500 eV, without the cores' correlation, at the one k-point (½, ½, 0).", "known_error": "It missed 19 measured barriers in covalent semiconductors by 0.11 eV on average (at worst 0.78 too low). Another k-point moved its change by up to 0.24 eV in a test with a small gap, and by 0.03 or less in four others.", "barrier_eV": 0.4, "each_run_with_its_scf": ["6.7 minutes on 32 vCPUs, with 13 GiB", "6.0 minutes on 32 vCPUs, with 14 GiB"]}, {"method": "RPA+ on HSE06's orbitals", "program": "dft", "how": "HSE06's value, plus the change from HSE06 to exact exchange with random-phase correlation and a local short-range correction, evaluated once on HSE06's orbitals. That is for the whole cell of 64 sites at 500 eV, without the cores' correlation, at the one k-point (½, ½, 0).", "known_error": "It missed 20 measured barriers in covalent semiconductors by 0.11 eV on average (at worst 0.77 too low). Other k-points moved its change by up to 0.05 eV in five hops in Si and Ge.", "barrier_eV": 0.42, "each_run_with_its_scf": ["6.9 minutes on 32 vCPUs, with 17 GiB", "6.3 minutes on 32 vCPUs, with 18 GiB"]}, {"method": "CCSD(T) embedded in RPA+", "program": "dft", "how": "The value in RPA+ on HSE06's orbitals, plus the change when coupled cluster with singles, doubles and perturbative triples replaces it for 54 electrons on and around 1 Zn and 7 Si, in the same cell and at the same k-point. It keeps about 8 to 11 virtual natural orbitals for each occupied one, with an MP2 correction for more. The rest of the crystal stays in RPA+.", "known_error": "It missed 20 measured barriers in covalent semiconductors by 0.11 eV on average (at worst 0.73 too low). A larger region or more virtual orbitals moved it by up to 0.03 eV in five simple closed-shell hops.", "barrier_eV": 0.44, "each_run_with_its_scf_and_rpa": ["25.1 minutes on 32 vCPUs, with 38 GiB", "24.6 minutes on 32 vCPUs, with 38 GiB"]}], "warnings_in_those_runs": {"correlation_precision": "With these settings, the correlated method runs partly below double precision."}, "structures": {"about": "r²SCAN's places in the smaller cell, in Å, of the atoms near the change, at the minimum and then at the saddle, where like atoms are paired by nearness. The saddle needn't lie beside the minimum, so the arrows needn't show a single hop, and an atom's periodic image may be nearer to the guest than the place that is shown. A star marks CCSD(T)'s region.", "unit_cell_ang": [[5.444, 0.0, 0.0], [0.0, 5.444, 0.0], [0.0, 0.0, 5.444]], "supercell_ang": [[0.0, -10.888, 0.0], [-10.888, 0.0, 0.0], [0.0, 0.0, -10.888]], "atoms": ["Zn* 0.00 0.00 0.00 → -0.68 0.68 0.68", "Si* -1.42 -1.42 1.42 → -1.40 -1.49 1.40", "Si* 0.00 0.00 2.76 → 0.05 -0.04 2.85", "Si* 1.42 1.42 1.41 → 1.49 1.41 1.40", "Si* -2.76 0.00 0.00 → -2.85 -0.04 -0.05", "Si* -1.41 1.42 -1.42 → -1.40 1.41 -1.50", "Si* 0.00 2.77 -0.01 → 0.05 2.85 -0.05", "Si* 1.42 -1.41 -1.42 → 1.35 -1.34 -1.35", "Si 0.00 -2.76 -0.01 → 0.01 -2.74 -0.01", "Si 2.77 0.01 -0.01 → 2.75 0.00 -0.01", "Si 0.00 0.00 -2.77 → 0.01 0.00 -2.75"]}, "run_times": ["r²SCAN single point, in the DFT code, 2 runs (65 atoms): 16 s each on 16 vCPUs (AMD EPYC).", "HSE06 single point, in the DFT code, 2 runs (65 atoms): 55 to 68 s each on 16 vCPUs (AMD EPYC).", "RPA+ single point on r²SCAN's orbitals, in the DFT code, 2 runs (65 atoms): 359 to 400 s each on 32 vCPUs (AMD EPYC).", "RPA+ single point on HSE06's orbitals, in the DFT code, 2 runs (65 atoms): 380 to 416 s each on 32 vCPUs (AMD EPYC).", "CCSD(T) within RPA+ single point on HSE06's orbitals, in the DFT code, 2 runs (65 atoms): 1,476 to 1,510 s each on 32 vCPUs (AMD EPYC)."]}